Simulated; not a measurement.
{"material": "P2₁/m HfS₃(001) on Fm-3m LiF(100)", "family": "junctions of semiconductors and insulators", "design": {"substrate": "LiF", "film": "HfS3", "fit": 1}, "method": "One abrupt interface between two stoichiometric slabs in vacuum, at 0 K, with the film strained to the substrate. Indices are on the axes of each space group's standard setting. Each crystal was relaxed beforehand in r²SCAN+rVV10 in VASP. The learned potential PET-MAD ranked its faces and endings, and with D3 chose the arrangement, and but for magnetic metals and some other magnets set the film's thinning and inner displacements and each slab's far face, which DFT holds as they are. r²SCAN+rVV10 in our DFT code (PAW, 480 eV, dipole correction) relaxed up to 6 Å on each side of the interface, and the same atoms of each slab alone, for up to three pairs of endings. The values are those of the pair with the highest work of separation less the cost of its two cuts, which is the potential's less what the bare slabs gain in DFT. Band edges are those of the unstrained bulk crystals in HSE06, plus any spin–orbit shift from r²SCAN in VASP, lined up by the atoms' potentials in each slab's middle, and followed to the interface along any field there.", "check_against_measurements": {"summary": "The valence offsets were compared with published measurements on 103 pairs, whatever face was measured, and the conduction offsets on 40, many of them derived from measured gaps. They were 0.91 and 0.93 eV off (root mean square). Half of the valence offsets were within 0.38 eV, but 19 missed by over 1 eV, and the worst by 3.9 eV. Sorted afterwards, those with a face that is said to be made neutral by a partly filled plane, or with a warning of a field, did no better than predicting no change, and those with a gap of over 6 eV were about 1.2 eV off. The work and the dipole are unchecked. About a fifth of the library was added after this comparison: most of its magnets, ordered alloys and semimetals, every crystal of over 24 atoms, and those with Pr, Nd or a noble gas.", "properties": {"valence offset": {"bar": "missed, with a mean error in a change of 0.92 eV, against a bar of 0.35 and 1.76 for predicting no change", "least_change_taken_as_resolved": "0.95 eV"}, "conduction offset": {"bar": "missed, with a mean error in a change of 0.70 eV, against a bar of 0.35 and 1.42 for predicting no change", "least_change_taken_as_resolved": "0.95 eV"}}}, "known_limit": "Our DFT code often warns that a k-mesh, which is shifted off Γ, lacks the crystal's symmetry. For 107 bulk crystals with that warning, the HSE06 gaps were within 0.1 eV of VASP's. Its effect on the slabs is untested.", "warnings": ["Nothing tests how far the two crystals would react in time, or whether this interface could be grown. Other faces, endings or oxygen contents can give very different values."], "substrate": {"formula": "LiF", "space_group": "Fm-3m", "lattice_lengths_A": [3.966, 3.966, 3.966], "face": "(100)", "cells_in_the_ending": 1, "outer_planes_before_relaxing": "LiF, LiF at 2.0 Å", "on_the_relaxed_bare_face": "each element's outermost atom lies at a depth of 0.0 Å for F and 0.1 Å for Li", "hse06_gap_eV": 11.85, "r2scan_rvv10_gap_without_spin_orbit_coupling_eV": 10.43, "spin_orbit_coupling_included": false, "bare_ionisation_energy_eV": 9.3, "bare_electron_affinity_eV": -2.55}, "film": {"formula": "HfS3", "space_group": "P2_1/m", "lattice_lengths_A": [5.096, 3.591, 8.996], "face": "(001)", "cells_in_the_ending": 1, "outer_planes_before_relaxing": "S₂, Hf at 1.6 Å, S at 2.5 Å", "on_the_relaxed_bare_face": "each element's outermost atom lies at a depth of 0.0 Å for S and 1.6 Å for Hf", "note": "The lattice lengths are the unstrained crystal's, and the bare levels the strained film's.", "hse06_gap_eV": 1.94, "r2scan_rvv10_gap_without_spin_orbit_coupling_eV": 1.41, "spin_orbit_coupling_included": true, "bare_ionisation_energy_eV": 6.46, "bare_electron_affinity_eV": 4.52}, "fit": "4 cells of HfS₃(001) on 9 of LiF(100), with [120] along [011], in 70.8 Å² and 258 atoms; the film is strained by +1.2% and −4.5% in the plane and +1.5% along its normal", "values": {"valence_offset_eV": 2.8, "conduction_offset_eV": -7.11, "work_of_separation_J_per_m2": 0.25, "shortest_distance_across_A": 3.17, "interface_dipole_eV": -0.04, "alignment": "straddling (type I), with the lower conduction edge in HfS₃ and the higher valence edge in HfS₃"}, "standard_errors": {}, "definitions": {"valence_offset_eV": "The film's valence edge less the substrate's.", "conduction_offset_eV": "The film's conduction edge less the substrate's.", "work_of_separation_J_per_m2": "The energy to part the interface into two relaxed slabs, with the film still strained.", "shortest_distance_across_A": "The shortest distance between an atom of the substrate and one of the film.", "interface_dipole_eV": "How far joining raises the film's levels against the substrate's, from where a common vacuum level puts them."}, "search": ["the learned potential PET-MAD, with D3's dispersion, relaxed 32 placings, and has a work of separation of 0.34 J/m² for this one", "LiF ends, before relaxing and in one cell of its face, in LiF, LiF at 2.0 Å", "HfS₃ ends, before relaxing and in one cell of its face, in S₂, Hf at 1.6 Å, S at 2.5 Å"], "other_endings": [], "bonding": "shortest distance across 3.17 Å (S–F, the film's atom first); contacts within 1.17 times their covalent radii and 0.7 Å of both atoms' shortest: none", "structure": {"cell_A": [[-8.414, 0.0, 0.0], [-2.805, -8.414, 0.0], [0.0, 0.0, 57.6]], "symbols": "Li F Li F Li F Li F Li F Li F Li F Li F Li F Li F Li F Li F Li F Li F Li F Li F Li F Li F Li F Li F Li F Li F Li F Li F Li F Li F Li F Li F Li F Li F Li F Li F Li F Li F Li F Li F Li F Li F Li F Li F Li F Li F Li F Li F Li F Li F Li F Li F Li F Li F Li F Li F Li F Li F Li F Li F Li F Li F Li F Li F Li F Li F Li F Li F Li F Li F Li F Li F Li F Li F Li F Li F Li F Li F Li F Li F Li F Li F Li F Li F Li F S S Hf S S Hf S S S S Hf S S Hf S S S S Hf S S Hf S S S S Hf S S Hf S S S S Hf S S Hf S S S S Hf S S Hf S S S S Hf S S Hf S S S S Hf S S Hf S S S S Hf S S Hf S S S S Hf S S Hf S S S S Hf S S Hf S S S S Hf S S Hf S S", "substrate_atoms": 162, "positions_from_the_learned_potential_A": [[-8.41, -5.61, 7.36], [-7.01, -4.21, 7.27], [-7.01, -4.21, 9.29], [-8.41, -5.61, 9.3], [-8.41, -5.61, 11.29], [-7.01, -4.21, 11.29], [-7.01, -4.21, 13.27], [-8.41, -5.61, 13.27], [-8.41, -5.61, 15.26], [-7.01, -4.21, 15.26], [-7.01, -4.21, 17.24], [-8.41, -5.61, 17.24], [-8.42, -5.61, 19.23], [-7.01, -4.2, 19.23], [-7.02, -4.21, 21.23], [-8.41, -5.61, 21.22], [-8.42, -5.61, 23.17], [-7.02, -4.2, 23.22], [-8.41, -2.81, 7.36], [-7.01, -1.4, 7.27], [-7.01, -1.4, 9.29], [-8.41, -2.81, 9.3], [-8.41, -2.8, 11.29], [-7.01, -1.4, 11.29], [-7.01, -1.4, 13.27], [-8.41, -2.8, 13.27], [-8.41, -2.8, 15.26], [-7.01, -1.4, 15.26], [-7.01, -1.4, 17.24], [-8.41, -2.8, 17.24], [-8.42, -2.8, 19.23], [-7.01, -1.4, 19.23], [-7.01, -1.4, 21.23], [-8.42, -2.8, 21.22], [-8.42, -2.8, 23.16], [-7.01, -1.4, 23.22], [-5.61, -5.61, 7.36], [-4.2, -4.21, 7.27], [-4.2, -4.21, 9.29], [-5.61, -5.61, 9.3], [-5.61, -5.61, 11.29], [-4.21, -4.21, 11.29], [-4.21, -4.21, 13.27], [-5.61, -5.61, 13.27], [-5.61, -5.61, 15.26], [-4.21, -4.21, 15.26], [-4.21, -4.21, 17.24], [-5.61, -5.61, 17.24], [-5.61, -5.61, 19.23], [-4.21, -4.21, 19.23], [-4.21, -4.2, 21.23], [-5.61, -5.6, 21.22], [-5.61, -5.61, 23.17], [-4.21, -4.2, 23.25], [-5.61, -2.81, 7.36], [-4.2, -1.4, 7.27], [-4.2, -1.4, 9.29], [-5.61, -2.81, 9.3], [-5.61, -2.8, 11.29], [-4.21, -1.4, 11.29], [-4.21, -1.4, 13.27], [-5.61, -2.8, 13.27], [-5.61, -2.8, 15.26], [-4.21, -1.4, 15.26], [-4.21, -1.4, 17.24], [-5.61, -2.8, 17.24], [-5.61, -2.8, 19.23], [-4.21, -1.4, 19.23], [-4.21, -1.4, 21.23], [-5.61, -2.8, 21.22], [-5.61, -2.81, 23.16], [-4.21, -1.39, 23.21], [-5.61, -0.0, 7.36], [-7.01, -7.01, 7.27], [-7.01, -7.01, 9.29], [-5.61, -0.0, 9.3], [-5.61, 0.0, 11.29], [-7.01, -7.01, 11.29], [-7.01, -7.01, 13.27], [-5.61, 0.0, 13.27], [-5.61, 0.0, 15.26], [-7.01, -7.01, 15.26], [-7.01, -7.01, 17.24], [-5.61, 0.0, 17.24], [-8.42, -8.41, 19.23], [-7.01, -7.01, 19.23], [-7.01, -7.01, 21.23], [-8.41, -8.41, 21.22], [-8.42, -8.41, 23.16], [-7.01, -7.0, 23.23], [-2.8, -5.61, 7.36], [-9.81, -4.21, 7.27], [-9.81, -4.21, 9.29], [-2.8, -5.61, 9.3], [-2.8, -5.61, 11.29], [-9.82, -4.21, 11.29], [-9.82, -4.21, 13.27], [-2.8, -5.61, 13.27], [-2.8, -5.61, 15.26], [-9.82, -4.21, 15.26], [-9.82, -4.21, 17.24], [-2.8, -5.61, 17.24], [-2.81, -5.61, 19.23], [-1.4, -4.21, 19.23], [-1.4, -4.2, 21.23], [-2.81, -5.61, 21.22], [-2.81, -5.6, 23.15], [-9.81, -4.21, 23.21], [-2.8, -2.81, 7.36], [-1.4, -1.4, 7.27], [-1.4, -1.4, 9.29], [-2.8, -2.81, 9.3], [-2.8, -2.8, 11.29], [-1.4, -1.4, 11.29], [-1.4, -1.4, 13.27], [-2.8, -2.8, 13.27], [-2.8, -2.8, 15.26], [-1.4, -1.4, 15.26], [-1.4, -1.4, 17.24], [-2.8, -2.8, 17.24], [-2.81, -2.8, 19.23], [-1.4, -1.4, 19.23], [-1.4, -1.4, 21.23], [-2.81, -2.8, 21.23], [-2.81, -2.8, 23.17], [-1.41, -1.4, 23.25], [-2.8, -0.0, 7.36], [-4.2, -7.01, 7.27], [-4.2, -7.01, 9.29], [-2.8, -0.0, 9.3], [-2.8, 0.0, 11.29], [-4.21, -7.01, 11.29], [-4.21, -7.01, 13.27], [-2.8, 0.0, 13.27], [-2.8, 0.0, 15.26], [-4.21, -7.01, 15.26], [-4.21, -7.01, 17.24], [-2.8, 0.0, 17.24], [-5.61, -8.41, 19.23], [-4.21, -7.01, 19.23], [-4.21, -7.01, 21.22], [-5.61, -8.41, 21.22], [-5.61, -8.41, 23.15], [-4.21, -7.01, 23.21], [-8.41, -0.0, 7.36], [-9.81, -7.01, 7.27], [-9.81, -7.01, 9.29], [-8.41, -0.0, 9.3], [0.0, 0.0, 11.29], [-9.82, -7.01, 11.29], [-9.82, -7.01, 13.27], [0.0, 0.0, 13.27], [0.0, 0.0, 15.26], [-9.82, -7.01, 15.26], [-9.82, -7.01, 17.24], [0.0, 0.0, 17.24], [-0.0, -0.0, 19.23], [-9.82, -7.01, 19.23], [-9.82, -7.01, 21.23], [-0.0, -0.0, 21.22], [-2.81, -8.41, 23.17], [-9.82, -7.01, 23.23], [-2.27, -0.33, 50.33], [-9.12, -2.87, 50.32], [-7.09, -2.66, 48.74], [-8.5, -0.55, 47.84], [-8.5, -3.71, 46.87], [-1.48, -1.6, 45.97], [-7.88, -1.39, 44.39], [-3.5, -8.13, 44.38], [-8.53, -3.56, 41.29], [-1.35, -1.89, 41.28], [-7.74, -1.68, 39.7], [-3.53, -7.99, 38.8], [-9.14, -2.73, 37.82], [-2.13, -0.63, 36.92], [-8.53, -0.42, 35.34], [-6.95, -2.95, 35.33], [-9.18, -2.58, 32.24], [-1.99, -0.92, 32.23], [-8.39, -0.71, 30.65], [-6.98, -2.81, 29.76], [-1.37, -1.76, 28.79], [-8.39, -3.87, 27.89], [-3.56, -7.84, 26.3], [-7.63, -2.0, 26.33], [-2.27, -6.64, 50.33], [-6.31, -0.77, 50.32], [-4.29, -0.55, 48.74], [-8.5, -6.86, 47.84], [-5.69, -1.61, 46.87], [-9.9, -7.91, 45.97], [-7.88, -7.7, 44.39], [-9.11, -6.03, 44.38], [-5.72, -1.45, 41.29], [-9.76, -8.2, 41.28], [-7.74, -7.99, 39.7], [-9.14, -5.89, 38.8], [-6.34, -0.63, 37.82], [-10.55, -6.94, 36.92], [-8.53, -6.73, 35.34], [-4.14, -0.85, 35.33], [-6.37, -0.48, 32.24], [-10.41, -7.23, 32.23], [-8.39, -7.02, 30.65], [-4.18, -0.71, 29.76], [-9.79, -8.07, 28.78], [-5.59, -1.76, 27.89], [-9.16, -5.71, 26.29], [-7.62, -8.31, 26.3], [-7.88, -4.54, 50.33], [-6.31, -7.08, 50.32], [-4.29, -6.86, 48.74], [-5.69, -4.76, 47.84], [-5.69, -7.92, 46.87], [-7.09, -5.81, 45.97], [-5.08, -5.6, 44.39], [-6.3, -3.93, 44.38], [-5.72, -7.76, 41.29], [-6.96, -6.09, 41.28], [-4.93, -5.89, 39.7], [-6.34, -3.79, 38.8], [-6.34, -6.94, 37.82], [-7.74, -4.84, 36.92], [-5.72, -4.63, 35.34], [-4.14, -7.16, 35.33], [-6.37, -6.79, 32.24], [-7.6, -5.12, 32.23], [-5.58, -4.92, 30.65], [-4.18, -7.02, 29.75], [-6.99, -5.97, 28.78], [-5.58, -8.07, 27.88], [-6.34, -3.61, 26.32], [-4.81, -6.19, 26.31], [-5.07, -2.43, 50.33], [-3.51, -4.97, 50.32], [-9.9, -4.76, 48.74], [-2.89, -2.66, 47.84], [-2.89, -5.81, 46.87], [-4.29, -3.71, 45.97], [-2.27, -3.5, 44.39], [-3.5, -1.82, 44.38], [-2.92, -5.66, 41.29], [-4.15, -3.99, 41.28], [-2.13, -3.78, 39.7], [-3.53, -1.68, 38.8], [-3.53, -4.84, 37.82], [-4.94, -2.73, 36.92], [-2.92, -2.52, 35.34], [-9.75, -5.06, 35.33], [-3.57, -4.69, 32.24], [-4.8, -3.02, 32.23], [-2.78, -2.81, 30.65], [-9.79, -4.92, 29.76], [-4.18, -3.87, 28.79], [-2.78, -5.97, 27.88], [-3.54, -1.53, 26.33], [-2.02, -4.08, 26.35]], "relaxed_positions_A": [[-8.41, -5.61, 7.36], [-7.01, -4.21, 7.27], [-7.01, -4.21, 9.29], [-8.41, -5.61, 9.3], [-8.41, -5.61, 11.29], [-7.01, -4.21, 11.29], [-7.01, -4.21, 13.27], [-8.41, -5.61, 13.27], [-8.41, -5.61, 15.26], [-7.01, -4.21, 15.26], [-7.01, -4.21, 17.24], [-8.41, -5.61, 17.24], [-8.42, -5.61, 19.23], [-7.01, -4.21, 19.23], [-7.02, -4.21, 21.23], [-8.42, -5.61, 21.22], [-8.42, -5.61, 23.18], [-7.02, -4.2, 23.22], [-8.41, -2.81, 7.36], [-7.01, -1.4, 7.27], [-7.01, -1.4, 9.29], [-8.41, -2.81, 9.3], [-8.41, -2.8, 11.29], [-7.01, -1.4, 11.29], [-7.01, -1.4, 13.27], [-8.41, -2.8, 13.27], [-8.41, -2.8, 15.26], [-7.01, -1.4, 15.26], [-7.01, -1.4, 17.24], [-8.41, -2.8, 17.24], [-8.42, -2.8, 19.23], [-7.01, -1.4, 19.23], [-7.01, -1.4, 21.23], [-8.42, -2.8, 21.22], [-8.42, -2.8, 23.17], [-7.0, -1.4, 23.22], [-5.61, -5.61, 7.36], [-4.2, -4.21, 7.27], [-4.2, -4.21, 9.29], [-5.61, -5.61, 9.3], [-5.61, -5.61, 11.29], [-4.21, -4.21, 11.29], [-4.21, -4.21, 13.27], [-5.61, -5.61, 13.27], [-5.61, -5.61, 15.26], [-4.21, -4.21, 15.26], [-4.21, -4.21, 17.24], [-5.61, -5.61, 17.24], [-5.61, -5.61, 19.23], [-4.21, -4.21, 19.23], [-4.21, -4.2, 21.23], [-5.61, -5.6, 21.22], [-5.61, -5.61, 23.19], [-4.21, -4.2, 23.24], [-5.61, -2.81, 7.36], [-4.2, -1.4, 7.27], [-4.2, -1.4, 9.29], [-5.61, -2.81, 9.3], [-5.61, -2.8, 11.29], [-4.21, -1.4, 11.29], [-4.21, -1.4, 13.27], [-5.61, -2.8, 13.27], [-5.61, -2.8, 15.26], [-4.21, -1.4, 15.26], [-4.21, -1.4, 17.24], [-5.61, -2.8, 17.24], [-5.61, -2.8, 19.23], [-4.21, -1.4, 19.23], [-4.21, -1.4, 21.23], [-5.61, -2.81, 21.22], [-5.61, -2.81, 23.17], [-4.21, -1.4, 23.21], [-5.61, -0.0, 7.36], [-7.01, -7.01, 7.27], [-7.01, -7.01, 9.29], [-5.61, -0.0, 9.3], [-5.61, 0.0, 11.29], [-7.01, -7.01, 11.29], [-7.01, -7.01, 13.27], [-5.61, 0.0, 13.27], [-5.61, 0.0, 15.26], [-7.01, -7.01, 15.26], [-7.01, -7.01, 17.24], [-5.61, 0.0, 17.24], [-8.42, -8.41, 19.23], [-7.01, -7.01, 19.23], [-7.01, -7.01, 21.23], [-8.41, -8.41, 21.22], [-8.42, -8.41, 23.18], [-7.01, -7.01, 23.23], [-2.8, -5.61, 7.36], [-9.81, -4.21, 7.27], [-9.81, -4.21, 9.29], [-2.8, -5.61, 9.3], [-2.8, -5.61, 11.29], [-9.82, -4.21, 11.29], [-9.82, -4.21, 13.27], [-2.8, -5.61, 13.27], [-2.8, -5.61, 15.26], [-9.82, -4.21, 15.26], [-9.82, -4.21, 17.24], [-2.8, -5.61, 17.24], [-2.81, -5.61, 19.23], [-1.4, -4.21, 19.23], [-1.4, -4.2, 21.23], [-2.81, -5.61, 21.21], [-2.81, -5.61, 23.16], [-9.81, -4.21, 23.21], [-2.8, -2.81, 7.36], [-1.4, -1.4, 7.27], [-1.4, -1.4, 9.29], [-2.8, -2.81, 9.3], [-2.8, -2.8, 11.29], [-1.4, -1.4, 11.29], [-1.4, -1.4, 13.27], [-2.8, -2.8, 13.27], [-2.8, -2.8, 15.26], [-1.4, -1.4, 15.26], [-1.4, -1.4, 17.24], [-2.8, -2.8, 17.24], [-2.81, -2.8, 19.23], [-1.4, -1.4, 19.23], [-1.4, -1.4, 21.23], [-2.81, -2.8, 21.22], [-2.81, -2.8, 23.19], [-1.41, -1.4, 23.24], [-2.8, -0.0, 7.36], [-4.2, -7.01, 7.27], [-4.2, -7.01, 9.29], [-2.8, -0.0, 9.3], [-2.8, 0.0, 11.29], [-4.21, -7.01, 11.29], [-4.21, -7.01, 13.27], [-2.8, 0.0, 13.27], [-2.8, 0.0, 15.26], [-4.21, -7.01, 15.26], [-4.21, -7.01, 17.24], [-2.8, 0.0, 17.24], [-5.61, -8.41, 19.23], [-4.21, -7.01, 19.23], [-4.21, -7.01, 21.23], [-5.61, -8.41, 21.21], [-5.61, -8.41, 23.16], [-4.21, -7.01, 23.21], [-8.41, -0.0, 7.36], [-9.81, -7.01, 7.27], [-9.81, -7.01, 9.29], [-8.41, -0.0, 9.3], [0.0, 0.0, 11.29], [-9.82, -7.01, 11.29], [-9.82, -7.01, 13.27], [0.0, 0.0, 13.27], [0.0, 0.0, 15.26], [-9.82, -7.01, 15.26], [-9.82, -7.01, 17.24], [0.0, 0.0, 17.24], [-0.0, 0.0, 19.23], [-9.82, -7.01, 19.23], [-9.82, -7.01, 21.23], [-0.0, -0.0, 21.22], [-2.81, -8.41, 23.19], [-9.82, -7.01, 23.23], [-2.27, -0.33, 50.34], [-9.12, -2.87, 50.33], [-7.09, -2.66, 48.75], [-8.5, -0.55, 47.85], [-8.5, -3.71, 46.88], [-1.49, -1.6, 45.98], [-7.88, -1.39, 44.41], [-3.5, -8.13, 44.39], [-8.53, -3.56, 41.3], [-1.35, -1.89, 41.29], [-7.74, -1.68, 39.72], [-3.53, -7.99, 38.81], [-9.14, -2.73, 37.84], [-2.13, -0.63, 36.93], [-8.53, -0.42, 35.36], [-6.95, -2.95, 35.34], [-9.18, -2.58, 32.25], [-1.99, -0.91, 32.24], [-8.39, -0.71, 30.67], [-6.99, -2.81, 29.76], [-1.38, -1.76, 28.79], [-8.39, -3.86, 27.88], [-3.54, -7.84, 26.29], [-7.64, -2.0, 26.31], [-2.27, -6.64, 50.34], [-6.32, -0.77, 50.33], [-4.29, -0.55, 48.75], [-8.5, -6.86, 47.85], [-5.69, -1.61, 46.88], [-9.9, -7.91, 45.98], [-7.88, -7.7, 44.41], [-9.11, -6.03, 44.39], [-5.72, -1.45, 41.3], [-9.76, -8.2, 41.29], [-7.74, -7.99, 39.72], [-9.14, -5.89, 38.81], [-6.34, -0.63, 37.84], [-10.55, -6.94, 36.93], [-8.53, -6.73, 35.36], [-4.15, -0.85, 35.34], [-6.37, -0.48, 32.25], [-10.41, -7.23, 32.24], [-8.39, -7.02, 30.67], [-4.18, -0.7, 29.76], [-9.79, -8.07, 28.78], [-5.58, -1.76, 27.88], [-9.15, -5.72, 26.28], [-7.63, -8.31, 26.28], [-7.88, -4.54, 50.34], [-6.32, -7.08, 50.33], [-4.29, -6.86, 48.75], [-5.69, -4.76, 47.85], [-5.69, -7.92, 46.88], [-7.09, -5.81, 45.98], [-5.08, -5.6, 44.41], [-6.3, -3.93, 44.39], [-5.72, -7.76, 41.3], [-6.96, -6.09, 41.29], [-4.93, -5.89, 39.72], [-6.34, -3.79, 38.81], [-6.34, -6.94, 37.84], [-7.74, -4.84, 36.93], [-5.72, -4.63, 35.36], [-4.15, -7.16, 35.34], [-6.37, -6.79, 32.25], [-7.6, -5.12, 32.24], [-5.58, -4.91, 30.67], [-4.18, -7.02, 29.75], [-6.99, -5.97, 28.78], [-5.58, -8.07, 27.87], [-6.34, -3.62, 26.3], [-4.82, -6.19, 26.29], [-5.07, -2.43, 50.34], [-3.51, -4.97, 50.33], [-9.9, -4.76, 48.75], [-2.89, -2.66, 47.85], [-2.89, -5.81, 46.88], [-4.29, -3.71, 45.98], [-2.27, -3.5, 44.41], [-3.5, -1.82, 44.39], [-2.92, -5.66, 41.3], [-4.15, -3.99, 41.29], [-2.13, -3.78, 39.72], [-3.53, -1.68, 38.81], [-3.53, -4.84, 37.84], [-4.94, -2.73, 36.93], [-2.92, -2.52, 35.36], [-9.75, -5.06, 35.34], [-3.57, -4.69, 32.25], [-4.8, -3.02, 32.24], [-2.78, -2.81, 30.67], [-9.79, -4.92, 29.76], [-4.18, -3.86, 28.79], [-2.78, -5.97, 27.87], [-3.54, -1.53, 26.31], [-2.02, -4.09, 26.32]], "largest_force_eV_per_A": 0.03}, "run_times": ["structure search with the learned potential PET-MAD and D3 (258 atoms): 239 s on 16 vCPUs (Intel Xeon).", "r²SCAN+rVV10 potentials and edges of a bulk crystal in our DFT code, 2 runs (2 to 8 atoms): 4 to 7 s each on 16 vCPUs (AMD EPYC, Intel Xeon).", "HSE06 band edges of a bulk crystal in our DFT code, 2 runs (2 to 8 atoms): 4 to 13 s each on 16 vCPUs (AMD EPYC, Intel Xeon).", "r²SCAN+rVV10 relaxation of a slab in our DFT code, 3 runs (96 to 258 atoms): 93 to 321 s each on 16 vCPUs (AMD EPYC).", "r²SCAN+rVV10 single point of a slab in our DFT code (258 atoms): 222 s on 60 vCPUs (AMD EPYC).", "r²SCAN+rVV10 single point of a slab in our DFT code, 2 runs (96 to 162 atoms): 88 to 113 s each on 16 vCPUs (AMD EPYC)."]}